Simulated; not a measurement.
{"property": "segregation of a dopant, solute or vacancy to a planar fault", "host": "AlAs", "host_structure": "zinc-blende", "fault": "antiphase boundary on (1 1 0)", "guest": "C on a site of As, at a charge of −1", "series": ["Guests on sites of As at the antiphase boundary on (1 1 0) in zinc-blende AlAs"], "definition": "A segregation energy is that of the cell with the guest at a site, less that with it at the reference, 9.1 Å from the fault's middle. A negative one means that the fault binds the guest. The two elements change places across the boundary, so that as built like atoms bond, as many of each. As the clean fault relaxed, its two sides moved 0.4 Å sideways from the ideal structure's. The cell has a uniform background of opposite charge, and no free carriers. The record is for this charge alone, which needn't be the stable one.", "method": "r²SCAN, with plane waves and PAW, in a fixed periodic cell of 216 sites, in which the faults lie 18 Å apart and the guest 11.4 Å from its images. The learned potential PET-MAD, which knows no charge, relaxed 20 starts, with the guest or its neighbours pushed off each site. r²SCAN relaxed every atom, from each ideal site, shaken and without symmetry. The plane waves faded out smoothly about a cutoff of 390 eV, with Gaussian smearing of 0.01 eV, and energies are taken to zero width. The k-mesh was 2×2×1, shifted off Γ. The DFT code's search for lower electronic states ran on each final structure, and included magnetic ones. HSE06 and PBEsol repeated the main sites as single points on r²SCAN's structures, at 390 and 390 eV. The structures were scaled by 0.999 for PBEsol, which brings the pure host to that functional's own volume. There is no spin–orbit coupling, and no vibration or temperature. Neighbours are listed out to 3.00 Å, or to 1.22 times the nearest one's distance if that is more.", "known_errors": "No segregation energy has been checked against a measurement. Wider or longer cells moved ten guests' energies by 0.003 eV (3%) on average, and at most by 0.019. A search with about three times the starts, and harder shakes, changed one of 32 cases drawn at random by over 0.01 eV: an interstitial H, by 0.08. None of those guests had a lone pair.", "doubts": ["Some of these results are doubtful; see the notes after them."], "segregation_energy_on_the_site_nearest_the_fault's_middle_eV": {"r2SCAN": 0.36, "HSE06": 0.329, "PBEsol": 0.316}, "agreement": "The methods agree on the sign. They span 0.044, or 13% of their mean size.", "lowest_site_near_the_fault": {"height_ang": -3.09, "segregation_energy_eV": {"r2SCAN": -0.138, "HSE06": -0.141, "PBEsol": -0.136}}, "sites": [{"height_ang": -1.08, "segregation_energy_eV": {"r2SCAN": 0.36, "HSE06": 0.329, "PBEsol": 0.316}, "r2SCAN": {"without_the_guest": {"neighbours_ang": "1 As at 2.462, 2 Al at 2.484, 1 Al at 2.492"}, "neighbours_ang": "1 Al at 2.016, 2 Al at 2.034, 1 As at 2.082", "move_off_the_site_ang": 0.03, "gap_on_a_mesh_that_misses_the_band_edges_eV": 1.2}}, {"height_ang": -3.09, "segregation_energy_eV": {"r2SCAN": -0.138, "HSE06": -0.141, "PBEsol": -0.136}, "r2SCAN": {"without_the_guest": {"neighbours_ang": "1 Al at 2.444, 2 Al at 2.451, 1 Al at 2.462"}, "neighbours_ang": "1 Al at 1.995, 2 Al at 2.008, 1 Al at 2.025", "move_off_the_site_ang": 0.02, "gap_on_a_mesh_that_misses_the_band_edges_eV": 1.27}}, {"height_ang": -5.05, "segregation_energy_eV": {"r2SCAN": -0.005}, "r2SCAN": {"without_the_guest": {"neighbours_ang": "2 Al at 2.458, 2 Al at 2.470"}, "neighbours_ang": "4 Al at 2.021", "move_off_the_site_ang": 0.02, "gap_on_a_mesh_that_misses_the_band_edges_eV": 1.34}}, {"height_ang": -7.09, "segregation_energy_eV": {"r2SCAN": -0.079}, "r2SCAN": {"without_the_guest": {"neighbours_ang": "2 Al at 2.454, 2 Al at 2.458"}, "neighbours_ang": "2 Al at 2.011, 2 Al at 2.022", "move_off_the_site_ang": 0.01, "gap_on_a_mesh_that_misses_the_band_edges_eV": 1.44}}, {"height_ang": 9.09, "role": "the reference", "stands_at_eV": 0.0, "r2SCAN": {"without_the_guest": {"neighbours_ang": "2 Al at 2.460, 2 Al at 2.465"}, "neighbours_ang": "2 Al at 2.018, 2 Al at 2.024", "move_off_the_site_ang": 0.0, "gap_on_a_mesh_that_misses_the_band_edges_eV": 1.51}}], "clean_fault_r2SCAN": {"energy_mJ_per_m2": 978, "expansion_along_the_normal_ang": 0.1, "volume_for_each_site_ang3": 23.02}, "perfect_crystal_r2SCAN": {"space_group": "F-43m (216)", "unstrained_cell_to_which_the_indices_refer": {"a_ang": 5.679, "b_ang": 5.679, "c_ang": 5.679, "alpha": 90.0, "beta": 90.0, "gamma": 90.0}, "bulk_modulus_at_fixed_shape_and_sites_GPa": 76, "unstrained_gap_eV": 1.81}, "structures_r2SCAN": {"about": "The atoms are those nearest the guest, in Å from it, with z along the fault's normal.", "cell_ang": [[0.0, 11.358, 0.0], [-12.047, 0.0, 0.0], [0.0, 0.0, 36.341]], "at_a_height_of_-1.08_ang": ["C 0.000 0.000 0.000", "Al 0.000 1.235 -1.594", "Al -1.624 -1.220 0.103", "Al 1.624 -1.220 0.103", "As 0.000 0.986 1.833", "Al -1.963 2.553 2.019", "Al 1.963 2.553 2.019", "As 0.000 0.068 -3.847", "As -1.978 -2.700 -1.917", "As 1.978 -2.700 -1.917", "As 3.925 -0.068 0.026", "As -3.925 -0.068 0.026", "As -1.939 2.816 -1.943", "As 1.938 2.816 -1.943", "Al 0.000 -0.366 3.974", "Al -1.932 -2.963 1.991", "Al 1.932 -2.963 1.991"], "at_the_reference": ["C 0.000 0.000 0.000", "Al 0.000 -1.172 -1.643", "Al 0.000 -1.172 1.643", "Al -1.657 1.161 0.000", "Al 1.657 1.161 0.000", "As -1.943 -2.757 -1.948", "As -1.943 -2.757 1.948", "As 1.942 -2.757 -1.948", "As 1.943 -2.757 1.948", "As -1.967 2.763 -1.920", "As -1.967 2.763 1.921", "As 1.967 2.763 -1.920", "As 1.967 2.763 1.920", "As 0.000 -0.013 -3.907", "As 0.000 -0.013 3.907", "As 3.939 0.028 0.000", "As -3.939 0.028 0.000"]}, "notes_on_the_results": {"doubts": ["The two farthest sites differ by 0.079 eV, or 22% of the largest energy near the fault, so the reference is that uncertain."]}, "run_times": ["r²SCAN relaxation of the perfect crystal, in the DFT code (2 atoms): 7 s on 8 vCPUs (AMD EPYC).", "a search of a boundary's structures on the learned potential PET-MAD (36 atoms): 32 s on 16 vCPUs (AMD EPYC).", "r²SCAN relaxation of a fault, with single points of it and of the perfect crystal, in the DFT code (36 atoms): 266 s on 16 vCPUs (AMD EPYC).", "a search of a guest's sites and forms on the learned potential PET-MAD (216 atoms): 179 s on 16 vCPUs (AMD EPYC).", "r²SCAN runs of the wide cell without a guest, in the DFT code, 2 runs (216 atoms): 24 to 139 s each on 16 vCPUs (AMD EPYC).", "r²SCAN relaxation and single point of a guest at one site, in the DFT code, 5 runs (216 atoms): 456 to 1,270 s each on 16 vCPUs (AMD EPYC, Intel Xeon).", "HSE06 single points on r²SCAN's structures, in the DFT code (216 atoms): 89 s on one H100.", "PBEsol search for the perfect crystal's volume, in the DFT code (2 atoms): 4 s on 8 vCPUs (AMD EPYC).", "PBEsol single points on r²SCAN's structures, in the DFT code, 3 runs (216 atoms): 204 to 585 s each on 16 vCPUs (AMD EPYC, Intel Xeon)."]}